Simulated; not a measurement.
{"material": "Pm-3m Sc₃InN(100) on R-3m Bi₂GeTe₄(0001)", "family": "metals on semiconductors and insulators", "design": {"substrate": "Bi2GeTe4", "film": "Sc3InN", "fit": 1}, "method": "One abrupt interface between two stoichiometric slabs in vacuum, at 0 K, with the film strained to the substrate. Indices are on the axes of each space group's standard setting. Each crystal was relaxed beforehand in r²SCAN+rVV10 in VASP. The learned potential PET-MAD ranked its faces and endings, and with D3 chose the arrangement, and but for magnetic metals and some other magnets set the film's thinning and inner displacements and each slab's far face, which DFT holds as they are. r²SCAN+rVV10 in our DFT code (PAW, 480 eV, dipole correction) relaxed up to 6 Å on each side of the interface, and the same atoms of each slab alone, for up to three pairs of endings. The values are those of the pair with the highest work of separation less the cost of its two cuts, which is the potential's less what the bare slabs gain in DFT. Band edges are those of the unstrained bulk crystals in HSE06, plus any spin–orbit shift, lined up by the atoms' potentials in each slab's middle, and followed to the interface along any field there. The spin–orbit shifts of Bi₂GeTe₄ are HSE06's own, on that build. They're how far the whole zone's edges move, against the mean potential, when the coupling is turned on.", "check_against_measurements": {"summary": "The barriers were compared with published measurements on 249 pairs, whatever face was measured and with a pair's two barriers related by its measured gap, and were 0.45 eV off for electrons and 0.53 for holes (root mean square), with the largest misses on wide gaps. Their differences between two substrates under one metal beat predicting none, though for electrons only narrowly without the gaps of over 5 eV, but those between two metals on one substrate didn't: they were 0.44 eV off against 0.38, though 70% of those measured at 0.2 eV or more had the right sign. The works were compared with those of 62 pairs, mostly from liquid drops on ceramics or glass and then raised by 28% (the median by which the solid metals' calculated surface energies exceed their liquids' measured surface tensions), and were 0.76 J/m² too high on average, most of all on nitrides, SiC and diamond, and their differences were worse than predicting none (1.04 against 0.54 J/m²). The dipole is unchecked. Where two metals' barriers were calculated to differ by 0.65 eV or more, the measured difference was typically a third of that, so a ranking of metals is the calculation's, and may not hold in real contacts. The 25 electron barriers that were calculated at 0.6 eV or less, with 1.5 eV or more for holes, were 0.5 eV too low on average. About a fifth of the library was added after this comparison: most of its magnets, ordered alloys and semimetals, every crystal of over 24 atoms, and those with Pr, Nd or a noble gas. Eleven electron barriers with those metals, seven of them Cr's, were then 0.77 eV off, or 0.43 without Cr on BN, which was 2.2 eV too low. Three more were stopped unfinished.", "properties": {"electron barrier": {"bar": "missed, with an error in a change of substrate of 0.63 eV, against a bar of 0.40 and 1.31 for predicting no change", "least_change_taken_as_resolved": "0.65 eV"}, "hole barrier": {"bar": "missed, with an error in a change of substrate of 0.80 eV, against a bar of 0.40 and 1.71 for predicting no change", "least_change_taken_as_resolved": "0.8 eV"}}, "failed": {"a barrier's change between two metals on one substrate": "an error of 0.44 eV, against a bar of 0.40 and 0.38 for predicting no change", "work of separation": "an error in a change of 1.04 J/m², against a bar of 0.45 and 0.54 for predicting no change"}}, "known_limit": "Against measurements of liquid metals on crystals with a gap, this method's works of separation did worse than predicting no change. They are those of ideal, clean faces, and can be many times the measured ones, above all on diamond, SiC and nitrides. Our DFT code often warns that a k-mesh, which is shifted off Γ, lacks the crystal's symmetry. For 107 bulk crystals with that warning, the HSE06 gaps were within 0.1 eV of VASP's. Its effect on the slabs is untested.", "warnings": ["Nothing tests how far the two crystals would react in time, or whether this interface could be grown. Other faces, endings or oxygen contents can give very different values."], "caution": "Some of these results are doubtful; see the notes after them.", "substrate": {"formula": "Bi2GeTe4", "space_group": "R-3m", "lattice_lengths_A": [4.333, 4.333, 42.277], "face": "(0001)", "cells_in_the_ending": 1, "outer_planes_before_relaxing": "Te, Bi at 1.7 Å", "on_the_relaxed_bare_face": "each element's outermost atom lies at a depth of 0.0 Å for Te, 1.7 Å for Bi and 5.5 Å for Ge", "hse06_gap_eV": 0.11, "r2scan_rvv10_gap_without_spin_orbit_coupling_eV": 0.88, "spin_orbit_coupling_included": true, "bare_ionisation_energy_eV": 5.15, "bare_electron_affinity_eV": 5.04}, "film": {"formula": "Sc3InN", "space_group": "Pm-3m", "lattice_lengths_A": [4.453, 4.453, 4.453], "face": "(100)", "cells_in_the_ending": 1, "outer_planes_before_relaxing": "Sc₂N, ScIn at 2.2 Å", "on_the_relaxed_bare_face": "each element's outermost atom lies at a depth of 0.0 Å for Sc, 0.1 Å for N and 2.3 Å for In", "note": "The lattice lengths are the unstrained crystal's, and the bare levels the strained film's.", "bare_work_function_eV": 3.36}, "fit": "5 cells of Sc₃InN(100) on 6 of Bi₂GeTe₄(0001), with [010] along [1-210], in 97.5 Å² and 159 atoms; the film is strained by +1.1% and −2.7% in the plane and +0.8% along its normal", "values": {"electron_barrier_eV": null, "hole_barrier_eV": null, "work_of_separation_J_per_m2": 2.2, "shortest_distance_across_A": 2.9, "interface_dipole_eV": null}, "standard_errors": {"electron_barrier_eV": null, "hole_barrier_eV": null, "interface_dipole_eV": null}, "definitions": {"electron_barrier_eV": "The substrate's conduction edge less the Fermi level.", "hole_barrier_eV": "The Fermi level less the substrate's valence edge.", "work_of_separation_J_per_m2": "The energy to part the interface into two relaxed slabs, with the film still strained.", "shortest_distance_across_A": "The shortest distance between an atom of the substrate and one of the film.", "interface_dipole_eV": "How far joining raises the film's levels against the substrate's, from where a common vacuum level puts them.", "standard_errors": "Rough allowances for tied endings, a field in a slab, charge in r²SCAN's bands or a semimetal's gap on the k-mesh. They aren't statistical, and leave out the method's own error."}, "search": ["the learned potential PET-MAD, with D3's dispersion, relaxed 32 placings of 2 pairs of endings, and has a work of separation of 2.37 J/m² for this one", "Bi₂GeTe₄ ends, before relaxing and in one cell of its face, in Te, Bi at 1.7 Å", "Sc₃InN ends, before relaxing and in one cell of its face, in Sc₂N, ScIn at 2.2 Å"], "other_endings": null, "bonding": "shortest distance across 2.90 Å (Sc–Te, the film's atom first); contacts within 1.17 times their covalent radii and 0.7 Å of both atoms' shortest: Sc–Te 20.5 per nm² at 2.90–2.96 Å", "structure": {"cell_A": [[4.333, 0.0, 0.0], [0.0, 22.513, 0.0], [0.0, 0.0, 53.76]], "symbols": "Te Bi Te Ge Te Bi Te Te Bi Te Ge Te Bi Te Te Bi Te Ge Te Bi Te Te Bi Te Ge Te Bi Te Te Bi Te Ge Te Bi Te Te Bi Te Ge Te Bi Te Te Bi Te Ge Te Bi Te Te Bi Te Ge Te Bi Te Te Bi Te Ge Te Bi Te Te Bi Te Ge Te Bi Te Te Bi Te Ge Te Bi Te Te Bi Te Ge Te Bi Te Sc In Sc Sc N Sc In Sc Sc N Sc In Sc Sc N Sc In Sc Sc N Sc In Sc Sc N Sc In Sc Sc N Sc In Sc Sc N Sc In Sc Sc N Sc In Sc Sc N Sc In Sc Sc N Sc In Sc Sc N Sc In Sc Sc N Sc In Sc Sc N Sc In Sc Sc N Sc In Sc Sc N", "substrate_atoms": 84, "positions_from_the_learned_potential_A": [[2.17, 1.25, 6.78], [2.17, 3.75, 8.53], [0.0, 2.5, 10.63], [2.17, 1.25, 12.27], [2.17, 3.75, 13.92], [0.0, 2.5, 16.01], [2.17, 1.25, 17.76], [2.17, 3.75, 20.88], [-0.0, 2.5, 22.62], [2.17, 1.25, 24.72], [0.0, 0.0, 26.36], [4.31, 2.48, 27.96], [3.23, 1.12, 30.38], [0.02, 21.25, 33.74], [0.0, 5.0, 6.78], [0.01, 7.51, 8.53], [2.17, 6.26, 10.63], [-0.0, 5.0, 12.27], [-0.0, 7.5, 13.92], [2.17, 6.25, 16.01], [0.0, 5.0, 17.76], [4.33, 7.5, 20.88], [2.17, 6.25, 22.62], [-0.0, 5.0, 24.72], [2.17, 3.75, 26.36], [2.19, 6.43, 28.21], [1.05, 3.24, 30.67], [0.06, 3.26, 33.85], [2.17, 8.76, 6.78], [2.17, 11.26, 8.53], [0.0, 10.01, 10.63], [2.17, 8.76, 12.27], [2.17, 11.26, 13.92], [-0.0, 10.01, 16.01], [2.17, 8.76, 17.76], [2.17, 11.26, 20.88], [-0.0, 10.01, 22.62], [2.17, 8.76, 24.72], [4.33, 7.5, 26.36], [0.01, 10.02, 27.84], [4.32, 8.07, 30.05], [0.06, 7.7, 33.8], [0.0, 12.51, 6.78], [0.01, 15.01, 8.53], [2.17, 13.76, 10.63], [-0.0, 12.51, 12.27], [-0.0, 15.01, 13.92], [2.17, 13.76, 16.01], [0.0, 12.51, 17.76], [4.33, 15.01, 20.88], [2.17, 13.76, 22.62], [-0.0, 12.51, 24.72], [2.17, 11.26, 26.36], [2.16, 13.62, 28.29], [4.25, 12.1, 29.95], [2.2, 9.99, 31.27], [2.17, 16.26, 6.78], [2.17, 18.76, 8.53], [0.0, 17.51, 10.63], [2.17, 16.26, 12.27], [2.17, 18.76, 13.92], [-0.0, 17.51, 16.01], [2.17, 16.26, 17.76], [2.17, 18.76, 20.88], [-0.0, 17.51, 22.62], [2.17, 16.26, 24.72], [-0.0, 15.01, 26.36], [0.12, 17.57, 28.03], [1.48, 17.28, 30.7], [0.04, 12.29, 33.78], [0.0, 20.01, 6.78], [0.01, 0.0, 8.53], [2.17, 21.26, 10.63], [-0.0, 20.01, 12.27], [-0.0, 22.51, 13.92], [2.17, 21.26, 16.01], [0.0, 20.01, 17.76], [4.33, 22.51, 20.88], [2.17, 21.26, 22.62], [-0.0, 20.01, 24.72], [2.17, 18.76, 26.36], [2.11, 21.25, 27.93], [3.64, 19.4, 30.29], [0.04, 16.76, 33.81], [2.22, 1.0, 46.98], [0.05, 3.25, 46.9], [0.05, 1.0, 44.79], [2.22, 3.25, 44.79], [2.22, 1.0, 44.78], [2.22, 1.0, 42.56], [0.05, 3.25, 42.52], [0.05, 1.0, 40.32], [2.22, 3.25, 40.32], [2.22, 1.0, 40.32], [2.22, 0.99, 38.07], [0.05, 3.24, 38.08], [0.05, 0.98, 35.67], [2.22, 3.25, 35.8], [2.22, 0.98, 35.96], [2.22, 19.01, 46.98], [0.05, 21.26, 46.9], [0.05, 19.01, 44.79], [2.22, 21.26, 44.79], [2.22, 19.01, 44.78], [2.22, 19.01, 42.56], [0.05, 21.26, 42.52], [0.05, 19.01, 40.32], [2.22, 21.26, 40.32], [2.22, 19.01, 40.32], [2.21, 19.02, 38.07], [0.05, 21.26, 38.06], [0.04, 19.02, 35.66], [2.21, 21.26, 35.73], [2.21, 19.01, 35.95], [2.22, 14.51, 46.98], [0.05, 16.76, 46.9], [0.05, 14.51, 44.79], [2.22, 16.76, 44.79], [2.22, 14.5, 44.78], [2.22, 14.51, 42.56], [0.05, 16.76, 42.52], [0.05, 14.51, 40.32], [2.22, 16.76, 40.32], [2.22, 14.51, 40.32], [2.22, 14.51, 38.07], [0.05, 16.76, 38.07], [0.05, 14.51, 35.67], [2.21, 16.76, 35.78], [2.21, 14.51, 35.96], [2.22, 10.01, 46.98], [0.05, 12.25, 46.9], [0.05, 10.0, 44.79], [2.22, 12.25, 44.79], [2.22, 10.0, 44.78], [2.22, 10.01, 42.56], [0.05, 12.26, 42.52], [0.05, 10.01, 40.32], [2.22, 12.26, 40.32], [2.22, 10.01, 40.32], [2.22, 10.01, 38.06], [0.05, 12.25, 38.06], [0.05, 10.01, 35.62], [2.22, 12.27, 35.74], [2.22, 10.0, 35.94], [2.22, 5.5, 46.98], [0.05, 7.75, 46.9], [0.05, 5.5, 44.79], [2.22, 7.75, 44.79], [2.22, 5.5, 44.78], [2.22, 5.5, 42.56], [0.05, 7.75, 42.52], [0.05, 5.5, 40.32], [2.22, 7.76, 40.32], [2.22, 5.5, 40.32], [2.22, 5.51, 38.08], [0.05, 7.76, 38.07], [0.05, 5.51, 35.71], [2.22, 7.75, 35.75], [2.22, 5.49, 35.98]], "relaxed_positions_A": [[2.17, 1.25, 6.78], [2.17, 3.75, 8.53], [0.0, 2.5, 10.63], [2.17, 1.25, 12.27], [2.17, 3.75, 13.92], [0.0, 2.5, 16.01], [2.17, 1.25, 17.76], [2.17, 3.75, 20.88], [0.0, 2.5, 22.62], [2.17, 1.25, 24.72], [0.0, 0.0, 26.36], [4.29, 2.47, 27.91], [3.2, 1.16, 30.4], [0.04, 21.23, 33.7], [0.0, 5.0, 6.78], [0.01, 7.51, 8.53], [2.17, 6.26, 10.63], [0.0, 5.0, 12.27], [0.0, 7.5, 13.92], [2.17, 6.25, 16.01], [0.0, 5.0, 17.76], [4.33, 7.5, 20.88], [2.17, 6.25, 22.62], [0.0, 5.0, 24.72], [2.17, 3.75, 26.36], [2.2, 6.42, 28.24], [1.03, 3.28, 30.67], [0.08, 3.25, 33.8], [2.17, 8.76, 6.78], [2.17, 11.26, 8.53], [0.0, 10.01, 10.63], [2.17, 8.76, 12.27], [2.17, 11.26, 13.92], [0.0, 10.01, 16.01], [2.17, 8.76, 17.76], [2.17, 11.26, 20.88], [0.0, 10.01, 22.62], [2.17, 8.76, 24.72], [4.33, 7.5, 26.36], [0.01, 10.0, 27.83], [4.29, 8.06, 30.1], [0.06, 7.69, 33.74], [0.0, 12.51, 6.78], [0.01, 15.01, 8.53], [2.17, 13.76, 10.63], [0.0, 12.51, 12.27], [0.0, 15.01, 13.92], [2.17, 13.76, 16.01], [0.0, 12.51, 17.76], [4.33, 15.01, 20.88], [2.17, 13.76, 22.62], [0.0, 12.51, 24.72], [2.17, 11.26, 26.36], [2.16, 13.62, 28.24], [4.27, 12.13, 29.94], [2.19, 10.02, 31.25], [2.17, 16.26, 6.78], [2.17, 18.76, 8.53], [0.0, 17.51, 10.63], [2.17, 16.26, 12.27], [2.17, 18.76, 13.92], [0.0, 17.51, 16.01], [2.17, 16.26, 17.76], [2.17, 18.76, 20.88], [0.0, 17.51, 22.62], [2.17, 16.26, 24.72], [0.0, 15.01, 26.36], [0.09, 17.56, 28.01], [1.5, 17.36, 30.69], [0.05, 12.29, 33.73], [0.0, 20.01, 6.78], [0.01, 0.0, 8.53], [2.17, 21.26, 10.63], [0.0, 20.01, 12.27], [0.0, 22.51, 13.92], [2.17, 21.26, 16.01], [0.0, 20.01, 17.76], [4.33, 22.51, 20.88], [2.17, 21.26, 22.62], [0.0, 20.01, 24.72], [2.17, 18.76, 26.36], [2.11, 21.24, 27.9], [3.68, 19.49, 30.31], [0.05, 16.76, 33.77], [2.22, 0.99, 46.93], [0.05, 3.24, 46.85], [0.05, 0.99, 44.75], [2.22, 3.24, 44.75], [2.22, 0.99, 44.73], [2.22, 0.99, 42.51], [0.05, 3.24, 42.48], [0.05, 0.99, 40.28], [2.22, 3.24, 40.28], [2.22, 0.99, 40.28], [2.22, 0.98, 38.03], [0.06, 3.24, 38.05], [0.06, 0.97, 35.62], [2.22, 3.24, 35.75], [2.22, 0.98, 35.94], [2.22, 19.0, 46.93], [0.05, 21.25, 46.85], [0.05, 19.0, 44.75], [2.22, 21.25, 44.75], [2.22, 19.0, 44.73], [2.22, 19.0, 42.51], [0.05, 21.25, 42.48], [0.05, 19.0, 40.28], [2.22, 21.25, 40.28], [2.22, 19.0, 40.28], [2.22, 19.01, 38.03], [0.05, 21.25, 38.03], [0.05, 19.01, 35.62], [2.22, 21.25, 35.68], [2.22, 19.01, 35.93], [2.22, 14.5, 46.93], [0.05, 16.75, 46.85], [0.05, 14.5, 44.75], [2.22, 16.75, 44.75], [2.22, 14.49, 44.73], [2.22, 14.5, 42.51], [0.05, 16.75, 42.48], [0.05, 14.5, 40.28], [2.22, 16.75, 40.28], [2.22, 14.5, 40.28], [2.22, 14.5, 38.03], [0.05, 16.75, 38.05], [0.05, 14.5, 35.63], [2.21, 16.75, 35.72], [2.22, 14.5, 35.94], [2.22, 10.0, 46.93], [0.05, 12.24, 46.85], [0.05, 9.99, 44.75], [2.22, 12.24, 44.75], [2.22, 9.99, 44.73], [2.22, 10.0, 42.51], [0.05, 12.24, 42.48], [0.05, 10.0, 40.28], [2.22, 12.25, 40.28], [2.22, 10.0, 40.28], [2.22, 10.0, 38.01], [0.05, 12.24, 38.03], [0.05, 10.0, 35.57], [2.22, 12.26, 35.69], [2.22, 10.0, 35.91], [2.22, 5.49, 46.93], [0.05, 7.74, 46.85], [0.05, 5.49, 44.75], [2.22, 7.74, 44.75], [2.22, 5.49, 44.73], [2.22, 5.49, 42.51], [0.05, 7.74, 42.48], [0.05, 5.49, 40.28], [2.22, 7.74, 40.28], [2.22, 5.49, 40.28], [2.22, 5.5, 38.04], [0.05, 7.75, 38.04], [0.06, 5.49, 35.66], [2.22, 7.74, 35.7], [2.23, 5.49, 35.96]], "largest_force_eV_per_A": 0.02}, "notes_on_the_results": {"warnings": ["Spin–orbit coupling may close or invert Bi₂GeTe₄'s gap, so its edges may be out by a few tenths of an eV.", "The joined cell has rearranged, moving an atom of Te in Bi₂GeTe₄ by 3.5 Å, and another search could end elsewhere.", "The crystals have begun to react or mix, and the values include that. These atoms have lost at least half of their shortest bonds to their own crystal, and are bonded to the other: 5 Te of Bi₂GeTe₄ (from Bi to Sc).", "The comparison with measurements had no search of the whole zone, and took every spin–orbit shift from r²SCAN, so it doesn't test how the edges of Bi₂GeTe₄ are found here."], "why_null": "Values of electron_barrier_eV, hole_barrier_eV, interface_dipole_eV and other_endings that aren't known to be sound are left out."}, "run_times": ["structure search with the learned potential PET-MAD and D3 (159 atoms): 449 s on 16 vCPUs (AMD EPYC).", "r²SCAN+rVV10 potentials and edges of a bulk crystal in our DFT code (7 atoms): 7 s on 16 vCPUs (AMD EPYC).", "HSE06 band edges of a bulk crystal in our DFT code (7 atoms): 14 s on 16 vCPUs (AMD EPYC).", "r²SCAN+rVV10 relaxation of a slab in our DFT code, 5 runs (75 to 159 atoms): 97 to 1,609 s each on 16 vCPUs (AMD EPYC, Intel Xeon).", "r²SCAN+rVV10 single point of a slab in our DFT code, 2 runs (159 atoms): 342 to 433 s each on 60 vCPUs (Intel Xeon).", "r²SCAN+rVV10 single point of a slab in our DFT code, 3 runs (75 to 84 atoms): 62 to 199 s each on 16 vCPUs (AMD EPYC).", "HSE06 band edges of Bi₂GeTe₄, at listed points and over the zone, in our DFT code (7 atoms): 21 s on 16 vCPUs (Intel Xeon).", "HSE06 band edges of Bi₂GeTe₄ over the zone, without and with spin–orbit coupling, each started from r²SCAN, in our DFT code (7 atoms): 93 s on 16 vCPUs (Intel Xeon)."]}